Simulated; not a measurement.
{"reaction": "GeH4 + HN(CH3)2 → GeH3N(CH3)2 + H2", "what": "Protolysis in the gas: the N(CH3)2 of HN(CH3)2 takes the place of H on Ge, and that leaves with its H.", "about": "One reaction of two uncharged molecules in the gas. The first is a precursor for atomic layer or chemical vapour deposition, a fragment of one or the product of its earlier exchanges, and the other a co-reactant, etchant, by-product or radical that it may meet. Such reactions run where doses overlap, and are only analogues of those on a surface. The reaction was listed by rule, so the same pair may react faster in another way, and its molecules may never have been made. Each is taken as a monomer, though some, such as BH3 and many of Al's, dimerise. Formulas show which atoms are joined, and no multiple bonds.", "method": {"program": "PySCF 2.15.1, in Gaussian basis sets with density fitting. Elements beyond Kr have scalar-relativistic core potentials, and lighter ones no relativity.", "search": "The learned potential OrbMol-v2 searched each molecule's shapes, conformers and spins. It sought the path from random guesses with the bonds half made, and by drawing the free molecules together, and followed each saddle down on both sides. Isomers of one complex are taken to interconvert freely.", "structures": "The lowest few forms of each molecule and the lowest path's saddles were relaxed in ωB97X-D3(BJ), in def2-TZVP with def2-SVP on C and H. So were that path's intermediates, and the reactants' complex and the deepest one where the potential binds them by over 34 kJ/mol, in one whole spin. That functional also gave the harmonic vibrations (by finite differences), the dipoles, the Mayer bond orders and the Hirshfeld charges, whose free atoms are spherical, spin-restricted Hartree–Fock ones.", "energies": "Single points on those structures in def2-TZVPD, with no counterpoise correction. ωB97M-V is the main method, and each molecule has the spin that is lowest in it. Open shells are unrestricted, and so is a singlet saddle, pair's complex or molecule with a partly filled d shell, where ωB97X-D3(BJ) finds that lower. Those states were tested for stability only in that functional, from which the others start. The d⁰ molecules of Cr, Ru and Os were tested too, unless a doubt says otherwise, but are taken as open shells only where all four functionals prefer that by 8 kJ/mol or more, since exact exchange favours it. Other singlet molecules are restricted and untested. r²SCAN has no exact exchange, and usually puts barriers too low. Spin–orbit coupling is left out, but for the levels of free O, OH and halogen atoms, which are from separate first-order PBE0 runs in our DFT code.", "CCSD(T)": "On restricted Hartree–Fock orbitals with a frozen core, in def2-TZVPP, plus MP2's change on going to def2-QZVPP. It isn't extrapolated to a complete basis. Transition metals' outer s and p shells, and the d shells of Ga to Br and In to I, are correlated in these valence bases with no counterpoise correction, which overbinds their saddles and complexes (by up to 26 kJ/mol, or 39%, in a few tests in MP2).", "thermal_terms": "Ideal gases at 1 bar, of rigid rotors with unscaled harmonic vibrations, each in one conformer. The entropy of modes under about 100 cm⁻¹ is damped by Grimme's formula. All the methods share these terms.", "rates": "Transition-state theory from the free reactants over each saddle, with Eckart's tunnelling. That is in series with their meeting, as hard spheres 5 Å across, and with the products' parting, by detailed balance with such a meeting (or for a single product, with its falling apart at kT/h). They're forward rates, in the limit of high pressure, with any complex in a steady state. An error of 10 kJ/mol changes one eightfold at 300 °C. The shared entropies' error can be tenfold too, and isn't in the spread."}, "known_errors": ["Against measurements on small molecules, ωB97M-V missed three of our five marks. Its reaction enthalpies are off by 7 kJ/mol on average (8%) in 27 cases with no transition metal, which passed, and by 20 (24%) in 14 with one, which missed. Its 16 rates of abstraction are off threefold on average, which passed. Its 12 other rates are off twentyfold, and their changes between like cases by 106%, which missed. The worst are its only two of transition metals: Ti(NMe2)4 with NH3 is ten million times too slow, for no known reason, and Fe(CO)4 with H2, which changes spin, 20,000 times too fast. Its 20 activation energies are off by 7 kJ/mol (42%), which missed. In that order CCSD(T), which lacks that Ti case, is off by 6%, 16%, elevenfold, eightfold and 21%. Four more cases have no calculated rate. Nearly all the rates are of silanes and germanes, and none is of Mo, W, Ru, Rh or Ir, nor of an exchange between centres, a silylation, an addition to an oxo or a transfer of O.", "In 47 random cases with a rate, most of them small, a separate search from other random starts gave one over ten times higher in 1 (2%), by 300,000 times, and over ten times lower in 2.", "DFT refines only the potential's lowest saddle for a stage, unless that fails. "], "molecules": {"GeH4": {"spin": "singlet", "reacting_bonds": ["Ge–H 1.53 Å, order 0.96"], "charges_e": ["Ge +0.24"], "dipole_D": 0.0, "symmetry_number": 12}, "HN(CH3)2": {"spin": "singlet", "reacting_bonds": ["H–N 1.01 Å, order 0.98"], "dipole_D": 1.07, "symmetry_number": 1}, "GeH3N(CH3)2": {"spin": "singlet", "reacting_bonds": ["Ge–N 1.84 Å, order 1.00"], "charges_e": ["Ge +0.33"], "dipole_D": 0.6, "symmetry_number": 1}, "H2": {"spin": "singlet", "reacting_bonds": ["H–H 0.76 Å, order 1.00"], "dipole_D": 0.0, "symmetry_number": 2}}, "reaction_enthalpy_at_298_K_kJ_mol": {"ωB97M-V": 11.4, "PW6B95-D3(BJ)": 12.7, "PBE0-D3(BJ)": 14.6, "r²SCAN-D4": 9.1, "CCSD(T)": 6.5, "range": "8.1 kJ/mol, 75% of their mean size", "signs": "agree"}, "of_which_zero_point_kJ_mol": -18.0, "reaction_entropy_at_298_K_J_mol_K": -21.7, "ωB97M-V_reaction_free_energy_at_1_bar_kJ_mol": {"100 °C": 19.5, "200 °C": 21.1, "300 °C": 22.3, "400 °C": 23.2}, "paths": [{"whole_spin": "singlet", "tries": 128, "path": "The lowest found. A lower one may exist.", "stages": [{"saddle_between": "the reactants' complex and the products' complex, by descents on the potential, whose saddle is like this one", "imaginary_mode_cm-1": "1305i", "enthalpy_over_the_free_reactants_at_298_K_kJ_mol": {"ωB97M-V": 177.4, "PW6B95-D3(BJ)": 179.6, "PBE0-D3(BJ)": 165.3, "r²SCAN-D4": 162.7, "CCSD(T)": 179.5, "range": "16.9 kJ/mol, 10% of their mean size", "signs": "agree"}, "of_which_zero_point_kJ_mol": -8.1, "entropy_at_298_K_J_mol_K": -143.0, "parting": ["Ge–H 2.13 Å, order 0.41", "H–N 1.18 Å, order 0.51"], "forming": ["Ge–N 1.98 Å, order 0.64", "H–H 1.19 Å, order 0.51"], "other_bonds_between_the_two": ["Ge–H 2.11 Å, order 0.13"], "charge_on_the_first_reactants_atoms_e": -0.17, "structure_Å": "Ge 0.00 0.00 0.00; H 1.45 0.37 -0.31; H 0.39 -1.76 -1.13; H -0.40 0.89 1.23; H -1.06 0.29 -1.06; C -1.64 -1.95 1.38; H -2.01 -1.18 2.09; H -2.26 -1.93 0.48; H -1.73 -2.94 1.86; N -0.25 -1.69 1.01; H 0.08 -2.11 -0.04; C 0.72 -1.88 2.08; H 0.60 -2.87 2.54; H 0.61 -1.10 2.86; H 1.74 -1.81 1.66"}]}], "rates": {"°C": [100, 200, 300, 400], "log10_rate_constant_cm3_per_molecule_and_s": {"ωB97M-V": [-38.1, -33.0, -29.5, -27.0], "PW6B95-D3(BJ)": [-38.4, -33.2, -29.7, -27.2], "PBE0-D3(BJ)": [-36.5, -31.6, -28.4, -26.0], "r²SCAN-D4": [-36.1, -31.3, -28.1, -25.8], "CCSD(T)": [-38.4, -33.2, -29.7, -27.1], "range": [2.3, 1.9, 1.6, 1.4]}, "ωB97M-V_log10_chance_per_collision": [-28.8, -23.6, -20.2, -17.7], "ωB97M-V_limited_at_300_°C_by": "a saddle", "ωB97M-V_tunnelling_factor_at_the_highest_saddle": [3.9, 2.1, 1.6, 1.4]}, "run_times": ["search over shapes, conformers and spins, with the learned potential OrbMol-v2, 4 runs (2 to 13 atoms): 10 to 25 s each on 4 vCPUs (AMD EPYC, Intel Xeon).", "ωB97X-D3(BJ) relaxations and vibrations, and single points in four functionals, in PySCF, 3 runs (2 to 10 atoms): 8 to 95 s each on 4 vCPUs (AMD EPYC).", "ωB97X-D3(BJ) relaxations and vibrations, and single points in four functionals, in PySCF (13 atoms): 267 s on 8 vCPUs (Intel Xeon).", "search for a reaction's path, with the learned potential OrbMol-v2, 2 runs (15 atoms): 287 to 293 s each on 16 vCPUs (AMD EPYC, Intel Xeon).", "ωB97X-D3(BJ) saddle search and vibrations, and single points in four functionals, in PySCF (15 atoms): 352 s on 8 vCPUs (AMD EPYC).", "CCSD(T) in a triple-zeta basis, and MP2 in that and a quadruple-zeta one, in PySCF (15 atoms): 1,173 s on 16 vCPUs (Intel Xeon).", "CCSD(T) in a triple-zeta basis, and MP2 in that and a quadruple-zeta one, in PySCF, 3 runs (2 to 10 atoms): 4 to 91 s each on 4 vCPUs (AMD EPYC).", "CCSD(T) in a triple-zeta basis, and MP2 in that and a quadruple-zeta one, in PySCF (13 atoms): 365 s on 8 vCPUs (AMD EPYC)."]}